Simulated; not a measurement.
{"formula": "Ba3MnN4", "space_group": "Pbca", "property": "band gap", "method": {"name": "HSE06, without phonons or spin–orbit coupling", "program": "dft", "known_error": "In our tests on 44 magnetic insulators of 3d metals, HSE06 missed the measured gap, mostly an edge of absorption, by 0.7 eV on average, and was usually too wide."}, "notes": ["HSE06's band edges were sought on its k-mesh, at points where the ground state's bands lie at or near their edges, and where its own levels pointed to a narrower gap. So a place that symmetry doesn't fix is usually taken from those bands, and is only rough.", "HSE06 can hold up moments and open a false gap in a compound that is really a metal, as many with one d electron or a mixed valence are.", "Coordinates of k are in the reciprocal axes of the conventional cell.", "The remaining notes are on the crystal's structure and ground state.", "r²SCAN can give a metal moments that are too large, or that the real one lacks, and can choose the wrong order."], "caution": "The crystal's structure or ground state is in some doubt; see the notes after the results.", "structure": {"cell": {"a": 10.188, "b": 11.74, "c": 10.511}, "sites": [["Ba", "8c", 0.0324, 0.1062, 0.1266], ["Ba", "8c", 0.1202, 0.645, 0.0296], ["Ba", "8c", 0.1971, 0.1186, 0.7287], ["Mn", "8c", 0.2007, 0.1127, 0.4046], ["N", "8c", 0.0811, 0.0184, 0.3521], ["N", "8c", 0.1291, 0.2197, 0.4911], ["N", "8c", 0.193, 0.5393, 0.5033], ["N", "8c", 0.2141, 0.6679, 0.2763]], "relaxed_in": "r²SCAN", "starting_structure": "a guess, made by putting other elements into another crystal's structure, and relaxing or resizing it with learned potentials"}, "values": {"band_gap_eV": 1.06, "gap_type": "direct", "valence_top_at": "near k = (0.2, 0, 0)", "conduction_bottom_at": "near k = (0.2, 0, 0)", "least_direct_gap_eV": 1.06, "sizes_of_the_largest_moments_within_atomic_spheres_μB": {"Mn": 0.89}}, "ground_state": {"method": "r²SCAN", "program": "dft", "energy_above_hull_meV_per_atom": 0, "band_gap_eV": 0.0, "magnetic_order": "ferromagnetic"}, "notes_on_the_results": {"notes": ["Both edges belong to the majority spin.", "The conduction bands are as low at Γ, to within 0.01 eV.", "The structure was relaxed as a metal's, since r²SCAN leaves it no gap.", "The remaining notes are on the crystal's structure and ground state.", "The ground state's Fermi level lies about 0.6 eV above a gap of about 0.9 eV, with 8 electrons between them for every 64 atoms.", "Without a U, r²SCAN may turn an insulating nitride with moments into a metal: in our tests HSE06 opened a gap of over 0.3 eV in 12 of 40 such metals."]}, "run_times": {"this_property": ["HSE06 single point with band energies, 3 runs (64 atoms, 4 k-points, spin-polarised): from 2.6 min (bands at 3 k-points) to 3.3 min (bands at 6 k-points) on 32 vCPUs (AMD EPYC), summing to 9.1 min."]}}